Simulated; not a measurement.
{"property": "how strain changes a point defect's energies", "host": "polar Hf0.5Zr0.5O2 with its cations ordered", "formula": "HfZrO4", "defect": "F on a site of O paired with Si on a site of Hf", "symbol": "F_O–Si_Hf", "method": "Plane-wave PAW DFT, in a supercell of 144 sites with one k-point away from Γ, Gaussian smearing of 0.01 eV and no symmetry, at 0 K and without vibrations, dispersion or spin–orbit coupling. Each charge starts from its own lowest site, structure and spin, which a search of many sites, rebonded shapes and random moves had found in r²SCAN and HSE06, without strain and with an older build. HSE06 relaxed the atoms to 0.005 eV/Å without strain, and to 0.01 at each strain of the series. DD-r²SCAN and r²SCAN each moved the atoms again, without strain. Each method has its own lattice and elastic constants, and its cutoff's middle is 510 eV in HSE06, 570 eV in DD-r²SCAN and 570 eV in r²SCAN. DD-r²SCAN is a dielectric-dependent global hybrid on r²SCAN, whose 20.5% of exact exchange is the inverse of r²SCAN's optical permittivity. Each relaxed cell was searched for lower electronic states. A strained one starts from the unstrained structure and magnetic order, so another form may come lower under strain. Dipoles come from the stress less the perfect supercell's, averaged over the defect's own symmetry. Charged formation energies have Kumagai and Oba's correction, with r²SCAN's static permittivity and its slope in the strain. Their dipoles take the band edge's own slope, in place of the program's estimated offset.", "known_error": "Against measurements, and as a share of their mean size, HSE06 missed the volumes of 12 dopants in Si, Ge, GaAs and diamond by 20% on average, the pressure shifts of 16 levels in Si, Ge, GaAs and InP by 19%, and the traceless dipoles of 6 defects in Si and diamond by 26%, with every clear sign right. Most of those levels' shifts are largely the band's own. No other host was checked, and so no oxide or nitride.", "definitions": "Strain and stress are positive in tension. The conventional cell's a lies along x and its b in the plane of x and y, and tensors are listed as xx, yy, zz, yz, xz and xy. The elastic dipole is minus the formation energy's slope in the strain, with the atoms' chemical potentials fixed. The relaxation volume is that energy's slope in the pressure, where 1 Å³ is 6.24 meV/GPa. It's the crystal's change of volume at a fixed number of sites. An atom's listed neighbours are only its nearest, and may leave out bonds that are over about a tenth longer. A charged defect's values depend on where its electrons go, and have the Fermi level tied to the valence band's top unless they name the conduction band. Where a strain splits either edge, dipoles and slopes take its mean, while the series takes the highest valence state and the lowest conduction one. Under biaxial strain the crystal is a film on the named plane with a free face, and under uniaxial stress a bar along the named direction with free sides, both by linear elasticity. The values hold only for the printed form and its copies under the host's symmetry. Any form on an unlike site or along an unlike bond wasn't strained, though it can lie close in energy and have slopes of the other sign.", "notes": ["By the search it can also take the charge -5, -3 and -2, at which it wasn't strained."], "host_crystal": {"space_group": "Pc", "a_b_c_Å": {"HSE06": [5.256, 5.046, 5.072], "DD-r²SCAN": [5.242, 5.034, 5.059], "r²SCAN": [5.265, 5.051, 5.078]}, "β_in_HSE06_degrees": 90.2, "volume_per_atom_Å3": {"HSE06": 11.21, "DD-r²SCAN": 11.13, "r²SCAN": 11.25}, "bulk_modulus_GPa": {"HSE06": 215, "DD-r²SCAN": 227, "r²SCAN": 214}, "elastic_constants_in_HSE06_GPa": {"C11": 370, "C12": 141, "C13": 105, "C22": 415, "C23": 132, "C25": 3, "C33": 406, "C35": 3, "C44": 95, "C46": -2, "C55": 88, "C66": 130}, "band_gap_eV": {"HSE06": 5.63, "DD-r²SCAN": 6.36, "r²SCAN": 4.47}, "gap_under_pressure_meV_per_GPa": {"HSE06": 10.9, "DD-r²SCAN": 13.5, "r²SCAN": 13.0}, "dipole_to_add_per_unit_charge_for_the_conduction_band_in_HSE06_eV": [-0.3, 3.6, 4.3, 0.0, 0.6, 0.0]}, "states": [{"charge": 1, "net_spin_μB": 0, "structure_in_HSE06": {"point_group_within_0.1_Å": "1", "in_words": "One Si lies between the sites, with 4 O at 1.61 to 1.70 Å. One F has 1 Hf at 2.07 Å and 1 Zr at 2.18 Å, and lies 0.15 Å from a site of O, which in the perfect crystal has 3 neighbours at a mean 2.11 Å. A site of Hf, which in the perfect crystal has 7 neighbours at a mean 2.15 Å, is empty, with 3 O at 1.84 to 2.06 Å, 1 F at 2.28 Å and 3 O at 2.36 to 2.51 Å from its middle.", "nearest_atoms_Å": ["Si -1.15 -0.08 0.79", "F 1.49 -0.50 -0.81", "O -1.22 -0.92 -0.59", "O 0.12 -0.47 1.73", "O -1.70 1.42 1.16", "O -2.32 -0.95 1.66", "Hf 2.33 -2.19 0.04", "Zr 1.96 0.68 -2.59", "O 0.88 2.05 -1.37", "O 0.96 2.03 1.37", "O -2.08 1.75 -1.38"]}, "Bader_charges_and_volumes_in_HSE06": "Si +3.29 e and 3.1 Å³; F -0.80 e and 12.2 Å³; the perfect host's Hf +2.78 e and 9.7 Å³; the perfect host's O -1.38 e and 11.9 Å³; the perfect host's Zr +2.74 e and 9.8 Å³", "elastic_dipole_eV": {"HSE06": [10.0, 3.1, 6.0, -4.6, 0.7, 0.6], "DD-r²SCAN": [9.8, 2.9, 5.8, -4.7, 0.7, 0.7], "r²SCAN": [10.0, 3.3, 5.7, -4.3, 0.8, 0.6]}, "relaxation_volume_Å3": {"HSE06": 5.0, "DD-r²SCAN": 4.5, "r²SCAN": 4.9}, "relaxation_volume_with_the_Fermi_level_at_the_conduction_band_Å3": {"HSE06": 6.7, "DD-r²SCAN": 6.7, "r²SCAN": 7.0}, "slopes_of_the_formation_energy": {"meV_per_%_of_biaxial_strain": {"(0 0 1)": {"HSE06": -96, "DD-r²SCAN": -92, "r²SCAN": -98}}, "meV_per_%_of_strain_under_uniaxial_stress": {"[1 0 0]": {"HSE06": -81, "DD-r²SCAN": -80, "r²SCAN": -80}}}}, {"charge": -1, "net_spin_μB": 0, "structure_in_HSE06": {"point_group_within_0.1_Å": "1", "in_words": "One F has 1 Hf at 2.11 Å, 1 Zr at 2.16 Å, 1 Zr at 2.35 Å and 3 O at 2.42 to 2.52 Å, and lies 0.58 Å from a site of O, which in the perfect crystal has 4 neighbours at a mean 2.19 Å. One Si has 3 O at 1.73 to 1.80 Å, and lies 0.51 Å from a site of Hf, which in the perfect crystal has 7 neighbours at a mean 2.15 Å. The host's other largest moves are O by 0.42 Å.", "nearest_atoms_Å": ["F 0.60 -1.14 -0.67", "Si -0.60 1.14 0.68", "O -1.54 2.49 0.14", "O 0.98 1.73 0.02", "O -0.23 1.70 2.35", "Hf 1.94 -1.75 0.85", "Zr -1.20 -1.68 -1.74", "Zr 1.55 0.70 -1.78", "O 0.48 -0.64 -3.04", "O 2.92 -0.30 -0.47", "O 1.05 -3.48 0.16", "O -2.63 -0.59 -0.68"]}, "Bader_charges_and_volumes_in_HSE06": "F -0.83 e and 10.6 Å³; Si +1.86 e and 11.2 Å³", "elastic_dipole_eV": {"HSE06": [11.4, 14.9, 5.0, -3.8, 2.9, 1.0], "DD-r²SCAN": [12.6, 14.6, 3.9, -4.7, 3.1, 0.9], "r²SCAN": [11.8, 13.6, 3.7, -4.3, 2.9, 0.6]}, "relaxation_volume_Å3": {"HSE06": 7.6, "DD-r²SCAN": 7.1, "r²SCAN": 7.1}, "relaxation_volume_with_the_Fermi_level_at_the_conduction_band_Å3": {"HSE06": 5.8, "DD-r²SCAN": 4.9, "r²SCAN": 5.0}, "slopes_of_the_formation_energy": {"meV_per_%_of_biaxial_strain": {"(0 0 1)": {"HSE06": -234, "DD-r²SCAN": -248, "r²SCAN": -232}}, "meV_per_%_of_strain_under_uniaxial_stress": {"[1 0 0]": {"HSE06": -63, "DD-r²SCAN": -76, "r²SCAN": -72}}}}], "levels": [{"transition": "(+1/-1)", "notes": ["These charges' lowest forms are different centres, on unlike sites, along unlike axes or with their parts exchanged. So this level and its shifts hold only if the defect can move from one to the other."], "above_the_valence_band_eV": {"HSE06": 5.04, "DD-r²SCAN": 5.5, "r²SCAN": 4.21}, "growth_of_its_distance_from_the_valence_band_meV_per_GPa": {"HSE06": 8, "DD-r²SCAN": 8, "r²SCAN": 7}, "growth_of_its_distance_from_the_conduction_band_meV_per_GPa": {"HSE06": 3, "DD-r²SCAN": 5, "r²SCAN": 6}}], "agreement_of_the_methods": "Each of the defect's volumes and slopes has 3 methods. Of the 10 that aren't close to zero, they agree on every sign, and their range is a median 8% of the largest size. They agree on the order of the charges' volumes.", "series_in_HSE06": {"hydrostatic_pressure": {"volume_change_%": [-1.5, 0.0, 1.5], "pressure_GPa": [3.38, 0.0, -3.06], "band_gap_eV": [5.668, 5.627, 5.598], "charge_+1": {"change_in_formation_energy_meV": [96, 0, -108], "the_same_at_the_conduction_band_meV": [137, 0, -137], "mean_distance_from_Si_to_its_4_nearest_O_Å": [1.641, 1.643, 1.645], "mean_distance_from_F_to_its_1_nearest_Hf_Å": [2.064, 2.071, 2.077]}, "charge_-1": {"change_in_formation_energy_meV": [147, 0, -153], "mean_distance_from_F_to_its_1_nearest_Hf_Å": [2.089, 2.113, 2.135], "mean_distance_from_Si_to_its_3_nearest_O_Å": [1.773, 1.78, 1.784]}, "(+1/-1)_between_different_centres_above_the_valence_band_eV": [5.064, 5.039, 5.016]}, "biaxial_strain_on_(0 0 1)": {"strain_%": [-2.0, -1.0, 0.0, 1.0, 2.0], "stress_GPa": [-10.21, -4.89, 0.0, 4.36, 8.01], "volume_change_per_unit_strain": 1.42, "band_gap_eV": [5.648, 5.638, 5.627, 5.625, 5.643], "rise_of_the_valence_top_beyond_its_mean_slope_meV": [0, -1, 0, -4, -19], "charge_+1": {"change_in_formation_energy_meV": [151, 85, 0, -110, -248], "the_same_at_the_conduction_band_meV": [172, 97, 0, -112, -231], "mean_distance_from_Si_to_its_4_nearest_O_Å": [1.638, 1.64, 1.643, 1.645, 1.647], "mean_distance_from_F_to_its_1_nearest_Hf_Å": [2.057, 2.064, 2.071, 2.077, 2.083]}, "charge_-1": {"change_in_formation_energy_meV": [389, 216, 0, -246, -508], "mean_distance_from_F_to_its_1_nearest_Hf_Å": [2.115, 2.112, 2.113, 2.118, 2.126], "mean_distance_from_Si_to_its_3_nearest_O_Å": [1.784, 1.781, 1.78, 1.778, 1.775]}, "(+1/-1)_between_different_centres_above_the_valence_band_eV": [5.158, 5.104, 5.039, 4.971, 4.908]}, "uniaxial_stress_along_[1 0 0]": {"strain_%": [-1.0, 0.0, 1.0], "stress_GPa": [-3.24, 0.0, 2.98], "volume_change_per_unit_strain": 0.55, "band_gap_eV": [5.607, 5.627, 5.648], "charge_+1": {"change_in_formation_energy_meV": [78, 0, -86], "the_same_at_the_conduction_band_meV": [59, 0, -64], "mean_distance_from_Si_to_its_4_nearest_O_Å": [1.643, 1.643, 1.643], "mean_distance_from_F_to_its_1_nearest_Hf_Å": [2.074, 2.071, 2.068]}, "charge_-1": {"change_in_formation_energy_meV": [54, 0, -74], "mean_distance_from_F_to_its_1_nearest_Hf_Å": [2.114, 2.113, 2.113], "mean_distance_from_Si_to_its_3_nearest_O_Å": [1.781, 1.78, 1.778]}, "(+1/-1)_between_different_centres_above_the_valence_band_eV": [5.026, 5.039, 5.044]}}, "run_times": ["HSE06 relaxation and search for lower states of the perfect supercell, in the DFT code (144 atoms): 38 s on one H100.", "HSE06 relaxation and search for lower states, in the DFT code, 2 runs (144 atoms): 38 to 42 s each on one H200.", "HSE06 relaxations and searches for lower states under strain of the perfect supercell, in the DFT code, 2 runs (144 atoms): 71 to 140 s each on one H200.", "HSE06 relaxations and searches for lower states under strain of the perfect supercell, in the DFT code (144 atoms): 72 s on one H100.", "HSE06 relaxations and searches for lower states under strain, in the DFT code, 2 runs (144 atoms): 240 to 276 s each on one H200.", "DD-r²SCAN relaxation and search for lower states of the perfect supercell, in the DFT code (144 atoms): 51 s on one H100.", "DD-r²SCAN relaxation and search for lower states, in the DFT code, 2 runs (144 atoms): 51 to 54 s each on one H200.", "r²SCAN relaxation and search for lower states of the perfect supercell, in the DFT code (144 atoms): 185 s on 8 vCPUs (AMD EPYC).", "r²SCAN relaxation and search for lower states, in the DFT code, 2 runs (144 atoms): 279 to 518 s each on 8 vCPUs (AMD EPYC)."]}